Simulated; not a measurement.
{"formula": "Cm5Re2O12", "space_group": "C2/m", "property": "altermagnetism and spin splitting", "method": {"name": "r²SCAN", "program": "dft", "known_error": "Its classing of a given order agreed with a second analysis for all 137 antiferromagnets in our tests, so it is as sure as the calculated order and structure."}, "notes": ["These values belong to the calculated collinear order, which may well not be the real one, and another order would have others.", "In the calculated order, spins are opposed in all of the Re–Re pairs at 2.46 Å and in none at 3.25 Å. The real crystal's pattern can be another.", "The values leave out spin–orbit coupling.", "The remaining notes are on the crystal's structure and ground state.", "Nearly all the compounds of Cm from which the hull is built are copies of like elements' compounds, so a missing competing phase is likelier than usual.", "The magnetic orders were compared without spin–orbit coupling, which is strong on Re, and can change which is lowest.", "r²SCAN can choose the wrong magnetic order, or give one to a crystal that really has none."], "caution": "The crystal's structure or ground state is in some doubt; see the notes after the results.", "structure": {"cell": {"a": 12.774, "b": 5.713, "c": 7.74, "beta": 107.87}, "sites": [["Cm", "2a", 0, 0, 0], ["Cm", "4i", 0.3064, 0, 0.1439], ["Cm", "4i", 0.3129, 0, 0.67], ["Re", "4h", 0, 0.2154, 0.5], ["O", "4i", 0.0005, 0, 0.7005], ["O", "4i", 0.499, 0, 0.3323], ["O", "8j", 0.1555, 0.2522, 0.0766], ["O", "8j", 0.1602, 0.2482, 0.5796]], "relaxed_in": "r²SCAN", "starting_structure": "a guess, made by putting other elements into another crystal's structure, with its cell estimated from like compounds, by learned potentials and a fit to DFT's volumes"}, "values": {"is_altermagnet": false, "largest_spin_moment_within_a_sphere_μB": 6.36}, "ground_state": {"method": "r²SCAN", "program": "dft", "energy_above_hull_meV_per_atom": 6, "magnetic_order": "antiferromagnetic", "kind_of_order_is_decided_in_this_method": false}, "notes_on_the_results": {"notes": ["It isn't an altermagnet, since a translation takes one spin's atoms to the other's, which makes the two spins' bands the same at every k-point. None of the orders that were searched is one.", "The remaining notes are on the crystal's structure and ground state.", "The magnetic order is undecided, since the lowest states are too close to rank with confidence.", "The ground state's band edges weren't searched for again with spin–orbit coupling, so its gap with that may be too wide.", "Without a U, the gap in r²SCAN of a compound with moments on an open d shell can be several times too narrow."]}}